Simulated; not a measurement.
{"formula": "Ca6RuN5", "space_group": "Cmcm", "property": "magnetic ordering temperature, exchange couplings and magnons", "method": {"name": "r²SCAN fit to collinear orders' energies, with a classical Monte Carlo", "program": "The DFT code and UppASD 6.0.2", "known_error": "On insulators in our tests, it came within a quarter of the measured ordering temperature for 8 of 17, and was mostly too high."}, "notes": ["These values belong to the calculated collinear order, which may well not be the real one, and another order would have others.", "The couplings are from the energies of collinear orders, with the relaxed crystal held. 14 runs were made, in cells of up to 48 atoms. The k-meshes have 24 to 48 points.", "The magnons are from linear spin-wave theory without anisotropy.", "The Curie–Weiss temperature is much rougher than an ordering temperature, and can have the wrong sign where couplings compete.", "A coupling's neighbours are the number of such pairs that an atom of its first site has, on average.", "With the same couplings, quantum spins S would have mean-field and Curie–Weiss temperatures (S + 1)/S times as large as these classical ones.", "The remaining notes are on the crystal's structure and ground state.", "r²SCAN can choose the wrong magnetic order, or give one to a crystal that really has none."], "caution": "Some of these results are doubtful; see the notes after them.", "values": {"neel_temperature_K": 1.7, "mean_field_temperature_K": 2.6, "curie_weiss_temperature_K": -0.51, "model_keeps_the_order": true, "magnon_bandwidth_meV": 2.5, "fastest_magnon_speed_km_per_s": 0.74, "slowest_magnon_speed_km_per_s": 0.28, "mean_spins_with_what_they_induce_μB": {"Ru": 1.0}, "chief_couplings": [{"pair": "Ru–Ru", "distance_Å": 6.19, "neighbours": 2, "spins": "opposed", "J_meV": -0.16}, {"pair": "Ru–Ru", "distance_Å": 6.24, "neighbours": 4, "spins": "parallel", "J_meV": 0.11}, {"pair": "Ru–Ru", "distance_Å": 6.3, "neighbours": 2, "spins": "parallel", "J_meV": -0.08}, {"pair": "Ru–Ru", "distance_Å": 8.66, "neighbours": 2, "spins": "opposed", "J_meV": -0.09}, {"pair": "Ru–Ru", "distance_Å": 8.71, "neighbours": 4, "spins": "opposed", "J_meV": 0.03}]}, "structure": {"cell": {"a": 10.769, "b": 6.297, "c": 12.378}, "sites": [["Ca", "8f", 0, 0.0954, 0.118], ["Ca", "16h", 0.196, 0.3004, 0.6174], ["Ru", "4c", 0, 0.4815, 0.25], ["N", "4c", 0, 0.792, 0.25], ["N", "8e", 0.1674, 0, 0], ["N", "8g", 0.1533, 0.3484, 0.25]], "relaxed_in": "r²SCAN", "starting_structure": "a guess, made by putting other elements into another crystal's structure, and relaxing or resizing it with learned potentials"}, "ground_state": {"method": "r²SCAN", "program": "dft", "energy_above_hull_meV_per_atom": 43, "magnetic_order": "antiferromagnetic", "kind_of_order_is_decided_in_this_method": false}, "notes_on_the_results": {"notes": ["Some of its fitted couplings may be false, so none of these values can be relied on.", "They are fitted to E = −Σ J e·e over pairs of unit vectors, so a positive J favours parallel spins. There are 5 couplings, out to 8.7 Å, which take in those of longer bonds. The fit misses the energies by 0.00 meV per spin, where those energies span 0.93 meV per spin.", "All of one atom's couplings add up to: Ru +0.66 meV. In such a sum each counts as positive where it favours this order. In the model, parallel spins lie 0.40 meV per spin above this order, with the structure held.", "In the model this order is stable against every small turn, so no spiral, canting or other order lies lower.", "The fit has strong couplings of opposite signs at about 8.7 Å. They may stand in for a longer bond that it lacks, in which case its ordering temperature and magnons may be far off.", "The remaining notes are on the crystal's structure and ground state.", "The crystal's relaxation began in space group P6_3/mcm with 24 atoms in the primitive cell, and didn't keep that symmetry.", "The magnetic order is undecided, since the lowest states are too close to rank with confidence.", "The gap depends on the order: in r²SCAN and on the same k-points, another state, with a net moment of 1.0 μB per formula unit, has a gap that is 0.10 eV narrower.", "Without a U, the gap in r²SCAN of a compound with moments on an open d shell can be several times too narrow.", "The ground state leaves out spin–orbit coupling, which is strong on Ru, and can change or remove the moments, and with them the order and any gap."]}, "run_times": {"this_property": ["r²SCAN single point, 14 runs (spin-polarised): from 13 s (24 atoms, 48 k-points) to 53 s (48 atoms, 24 k-points) on 16 vCPUs (AMD EPYC), summing to 6.4 min.", "UppASD, classical Heisenberg Monte Carlo temperature scan with the model's ground state and spin waves (2 spins and 14 couplings per cell, supercells of some thousands of spins): 17 s on 16 vCPUs (Intel Xeon).", "Together these used 1.8 vCPU-hours."]}}